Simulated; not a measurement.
{"series": "Pairs of an interstitial H with a defect on a site of Cu in cuprite Cu2O, at the charge +1", "what_changes": "the partner", "about": "These values are gathered from the members' own records, and the series may have further members that aren't given here. A pair of members is compared in the methods that have both. The methods disagree on it if two put it in opposite orders, each by more than any stated margin, and it's otherwise too close to tell if one is within that margin. Signs are counted likewise. A percentage is null where the mean size is within the margin. Agreement between methods doesn't show that they're right.", "quantities": [{"quantity": "the relaxation volume with the Fermi level tied to the conduction band's edge, in Å³", "methods_and_checks": ["Plane-wave PAW DFT, from supercells' stresses, with each method on its own lattice. Against measurements, and as a share of their mean size, HSE06 missed the volumes of 12 dopants in Si, Ge, GaAs and diamond by 20% on average, the pressure shifts of 16 levels in Si, Ge, GaAs and InP by 19%, and the traceless dipoles of 6 defects in Si and diamond by 26%, with every clear sign right. Most of those levels' shifts are largely the band's own. No other host was checked, and so no oxide or nitride."], "members": [{"member": "Na on a site of Cu", "note": "The stress and the energies under pressure disagree on this volume.", "HSE06": 15.0}, {"member": "Zn on a site of Cu", "HSE06": 9.0, "DD-r²SCAN": 7.7, "r²SCAN": 6.7}]}]}